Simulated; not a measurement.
{"film": "amorphous In–Ga–Zn oxide (In:Ga:Zn = 1:1:2)", "defect": "an oxygen vacancy", "series": "Oxygen vacancies in amorphous In–Ga–Zn oxide (In:Ga:Zn = 1:1:2), from site to site", "method": "Plane-wave PAW DFT in our DFT code, at the one k-point (¼, ¼, ¼) and at the film's own fixed lattice. r²SCAN found the structures, with the middle of a smooth cutoff at 330 eV in the searches and then at 540 eV. HSE06, DD-PBE0 and HISS are single points at those structures, at 510 eV. DD-PBE0 has 1/ε∞ = 0.28 of exact exchange, by the film's calculated ε∞, and HISS is a double range-separated hybrid. An even number of electrons was relaxed without spin, and then tested for a lower magnetic state in r²SCAN, but in the hybrids only at saddles with a narrow gap. \"HSE06, relaxed\" is no single point, but has each structure converged again in HSE06. At each charge DFT relaxed starting structures about the site, and for a full shell that stayed there a learned potential proposed more. The lowest form at the site was taken, which needn't be the lowest in the cell. Where hops were searched, it then settled, step by step, into any lower minimum that it reaches with its electrons kept, either over less than 0.2 eV or, if that minimum is no hop away, by a way no higher than its lowest hop. Values are for the settled form unless they say otherwise. A vacancy lies at that O site of the perfect film which is left over when all O are matched to those by the least movement, so it can move while trapped electrons stay on some of the same metals. An ionised one often settles at another site, and its main level then includes that move. Annealing, which wasn't done, would let an ionised one find lower sites and the glass close up further about it, and so raise its levels. A hop moves an O or H by over 1.5 Å to another site, or changes what an H is bonded to. It keeps any trapped electrons at every minimum and saddle on its way, and in r²SCAN has a barrier back of at least 0.15 eV. Its barrier is r²SCAN's highest saddle over the start, with no zero-point energy or correction for images. Where it has several, those within 0.1 eV of that one were tested too, and some lower ones, as where its prefactor is large. Its rate adds the waiting time over any of them that lengthens the wait by a quarter or more in some method. An untested one may still be the slowest. A rate is along that one way, and counts no time in any minimum but the start. A hop's end may fall further. A single hop may be undone, so these aren't the activation energies of diffusion. Climbing-image nudged elastic bands (NEBs) ran towards the likeliest neighbouring minima. A saddle was sought at each hump, and any that converged was relaxed down both sides, until saddles, or NEBs with no hump, joined the two ends, or a few rounds had run. The lowest hops found are given, with each sort of end in turn. Rates are from harmonic transition-state theory with quantum modes and no thermal expansion, times Skodje and Truhlar's tunnelling factor for a parabolic barrier. A prefactor is one saddle's rate divided by exp(−barrier/kT), so it includes the zero-point energy, which the barrier leaves out. Every method's rate has r²SCAN's prefactor, in which any other mode within 15 cm⁻¹ of zero counts as 15. The modes are the whole cell's, at the lower cutoff. Structures and charges are r²SCAN's. In, Ga and Zn count as bonded to O within 2.65, 2.35 and 2.5 Å, and to H within 2.45, 2.2 and 2.25. A bond to O is broken or made if it passes that by 0.15 Å on both sides. Coordinates are in Å from the O, the vacant site, the H or the middle of two H.", "film's_making": "The film is modelled by 8 cubic, periodic and stoichiometric cells of 162 atoms, with no surface and no hydrogen of their own. A learned potential cooled each from a melt, at 30 K/ps from 1,900 to 700 K, at no pressure. Most compositions were cooled more slowly, but those like this one then tend to crystallise. r²SCAN relaxed the cells to zero pressure, though a cube keeps a shear stress of about 1 GPa, and aged them: it put a vacancy (neutral, and +2) or a proton at each O, or a hydride beside each metal atom, relaxed, undid that and relaxed again, and kept any form that was over 0.04 eV lower with no O–O or metal–metal bond. A wider search can still find lower ones. A sputtered or ALD film isn't made so, and its structure may differ.", "known_errors": "At 34 sites r²SCAN's search was repeated with twice the effort and another seed. Of their 50 lowest barriers, 37 stayed within 0.05 eV. The rest moved by a median of 24%, and three several-fold, mostly as the defect began in another form. At the full cutoff and with opposite finite differences, 12 hops' r²SCAN prefactors moved by 0.08 of a decade (root mean square; 20%), but the harmonic approximation itself wasn't tested. Converged again in cells eight times as large, in r²SCAN at the lower cutoff, 61 barriers moved by 0.10 eV (root mean square; 12% of their mean), and most where the defect rearranges the film widely. Nine more had saddles whose filled level lay over r²SCAN's conduction edge or within 0.3 eV of it, and at least four of those ionised. Even with their electrons kept at the defect, the nine fell by 25% on average (17% in HSE06 at those structures), and two by over 75%. At the same structures, 31 r²SCAN barriers differed in VASP by 0.05 eV (root mean square; 6%). Against the RPA at the same structures, 36 barriers of defects with H were on average 12% lower in r²SCAN, and 7 to 8% in HSE06 and DD-PBE0, while HISS's scattered by 12%. For 24 of bare vacancies, the root mean square difference was 5% in HSE06 and DD-PBE0, 10% in r²SCAN and 14% in HISS. ", "lab_check": "We found no measured barrier or rate that is known to be this defect's, so these values are unchecked. Models of films' anneals and transistors' drift that were built on like calculations have missed their tests against measurements.", "cell": {"atoms": "In18 Ga18 Zn36 O90", "side_Å": 12.81, "film's_density_g/cm³": 5.67}, "site": "cell 1, site 132 (Ga2Zn), an O that was chosen at random, apart from its cell's others", "charges": [{"charge": "+2", "start": {"vacant_O_site_in_the_perfect_film": {"its_metals_(and_how_many_O_each_has)": "Ga at 1.79 Å (4 O), Ga at 1.85 Å (5 O), Zn at 1.94 Å (4 O)", "Bader_charge_e": -1.33, "electron's_potential_energy_over_the_mean_at_O_eV": -0.1}}, "search": "11 relaxations at neighbouring places, 17 NEBs and 18 saddles", "hops": [{"hop": "the vacancy moves", "saddles_on_the_way": 1, "film's_change": {"furthest_move": "O by 2.01 Å", "move_over_0.5_Å": "8 O, 7 Zn, 3 Ga and 1 In", "bonds_broken": "1 In–O, 3 Ga–O and 6 Zn–O", "bonds_made": "1 In–O, 4 Ga–O and 10 Zn–O"}, "saddle": {"its_unstable_mode_moves_most": "Zn", "moving_O's_metals": "In at 2.01 Å (5 O), In at 2.09 Å (5 O), In at 2.17 Å (5 O)", "atoms_within_3.5_Å_of_the_moving_O_xyz": "O 0.00 0.00 0.00; In 0.29 -1.39 1.42; In -0.30 -0.95 -1.84; In -0.88 1.98 -0.17; O 1.13 2.26 -0.95; Zn 2.43 1.37 0.18; O 0.07 -2.82 -0.44; O 1.68 -0.49 -2.25; O -2.69 1.15 -0.71; O -1.13 2.32 1.85; O -1.61 -1.76 2.19; O -1.18 0.45 -3.12; O 0.41 -0.31 3.33; Zn 0.36 1.78 2.90", "imaginary_wavenumber_cm⁻¹": 66}, "end": {"metals_about_the_emptied_site": "InZn3"}, "end_over_the_start_eV": {"r²SCAN": -0.08, "HSE06": -0.2, "DD-PBE0": -0.27, "HISS": -0.49}, "barrier_eV": {"r²SCAN": 1.0, "HSE06": 1.06, "DD-PBE0": 1.07, "HISS": 1.13}, "barrier's_range_across_methods": {"eV": 0.13, "percent_of_their_mean": 12}, "repeats": [{"method": "Exact exchange with RPA correlation in our DFT code, on r²SCAN's orbitals, with a screening cutoff of 200 eV and at the same k-point and structures. The program warns of so coarse a mesh, but in one InGaZnO₄ cell a 2×2×2 one moved a level and two barriers by under 0.01 eV (about 1% of a barrier).", "barrier_eV": 1.02}], "zero-point_change_eV": -0.04, "rates": {"100 °C": {"prefactor_THz": 14.0, "log10_of_the_rate_per_second": {"r²SCAN": -0.4, "HSE06": -1.2, "DD-PBE0": -1.3, "HISS": -2.1}, "range_in_decades": 1.7}, "250 °C": {"prefactor_THz": 13.0, "log10_of_the_rate_per_second": {"r²SCAN": 3.5, "HSE06": 2.9, "DD-PBE0": 2.8, "HISS": 2.2}, "range_in_decades": 1.2}, "400 °C": {"prefactor_THz": 12.0, "log10_of_the_rate_per_second": {"r²SCAN": 5.6, "HSE06": 5.1, "DD-PBE0": 5.1, "HISS": 4.6}, "range_in_decades": 1.0}}}, {"hop": "the vacancy moves", "saddles_on_the_way": 1, "film's_change": {"furthest_move": "O by 2.13 Å", "move_over_0.5_Å": "4 O, 4 Zn and 2 In", "bonds_broken": "3 In–O, 1 Ga–O and 6 Zn–O", "bonds_made": "1 In–O, 1 Ga–O and 4 Zn–O"}, "saddle": {"its_unstable_mode_moves_most": "O", "moving_O's_metals": "Ga at 1.81 Å (5 O), Zn at 1.86 Å (4 O)", "atoms_within_3.5_Å_of_the_moving_O_xyz": "O 0.00 0.00 0.00; Ga 1.80 0.14 0.11; Zn -1.44 0.35 1.12; Ga -0.05 2.47 -0.43; O -1.81 1.74 -0.33; Zn -1.81 0.44 -1.80; O 1.85 -0.72 -1.71; O 1.64 -0.69 2.01; Zn 0.19 -2.21 1.65; O 1.78 2.02 -0.73; O -2.13 -1.47 -1.91; O -1.22 1.05 2.86; O -0.49 -3.26 0.21; O -3.06 -0.78 1.00; In 0.56 -3.02 -1.53", "imaginary_wavenumber_cm⁻¹": 178}, "end": {"metals_about_the_emptied_site": "InGaZn"}, "end_over_the_start_eV": {"r²SCAN": 0.2, "HSE06": 0.12, "DD-PBE0": 0.08, "HISS": -0.02}, "barrier_eV": {"r²SCAN": 1.21, "HSE06": 1.23, "DD-PBE0": 1.24, "HISS": 1.28}, "barrier's_range_across_methods": {"eV": 0.07, "percent_of_their_mean": 5}, "zero-point_change_eV": 0.01, "rates": {"100 °C": {"prefactor_THz": 6.2, "log10_of_the_rate_per_second": {"r²SCAN": -3.6, "HSE06": -3.9, "DD-PBE0": -4.0, "HISS": -4.5}, "range_in_decades": 0.9}, "250 °C": {"prefactor_THz": 6.9, "log10_of_the_rate_per_second": {"r²SCAN": 1.1, "HSE06": 0.9, "DD-PBE0": 0.9, "HISS": 0.5}, "range_in_decades": 0.7}, "400 °C": {"prefactor_THz": 7.2, "log10_of_the_rate_per_second": {"r²SCAN": 3.8, "HSE06": 3.6, "DD-PBE0": 3.6, "HISS": 3.3}, "range_in_decades": 0.5}}}, {"hop": "the vacancy moves", "saddles_on_the_way": 3, "film's_change": {"furthest_move": "O by 2.37 Å", "move_over_0.5_Å": "13 O, 7 Zn, 3 Ga and 2 In", "bonds_broken": "2 In–O, 4 Ga–O and 7 Zn–O", "bonds_made": "2 In–O, 4 Ga–O and 8 Zn–O"}, "saddle": {"its_unstable_mode_moves_most": "O", "moving_O's_metals": "Zn at 1.91 Å (4 O), In at 2.20 Å (5 O), In at 2.22 Å (6 O)", "atoms_within_3.5_Å_of_the_moving_O_xyz": "O 0.00 0.00 0.00; Zn -0.46 -1.07 -1.51; In 1.86 -0.38 1.11; In -0.13 2.17 0.40; Zn -2.14 0.22 1.51; O 1.41 1.53 1.73; O -1.55 0.20 -2.63; O -1.30 1.76 2.21; O 1.52 2.69 -0.83; O 2.89 -1.51 -0.29; O 0.99 -2.38 -2.09; O -2.20 -2.07 -1.38; Ga 1.40 1.89 -2.37; O -1.81 2.72 -0.92; Zn 0.23 1.08 3.28; Zn -2.11 -2.73 0.48", "imaginary_wavenumber_cm⁻¹": 92}, "end": {"metals_about_the_emptied_site": "In2Zn2"}, "end_over_the_start_eV": {"r²SCAN": -0.18, "HSE06": -0.23, "DD-PBE0": -0.28, "HISS": -0.46}, "barrier_eV": {"r²SCAN": 2.04, "HSE06": 2.12, "DD-PBE0": 2.12, "HISS": 2.1}, "barrier's_range_across_methods": {"eV": 0.09, "percent_of_their_mean": 4}, "zero-point_change_eV": 0.04, "other_saddles_that_slow_it": [{"over_r²SCAN's_highest_eV": {"r²SCAN": -0.02, "HSE06": -0.01, "DD-PBE0": 0.0, "HISS": 0.05}, "imaginary_wavenumber_cm⁻¹": 58, "zero-point_change_eV": 0.01, "prefactor_THz": {"100 °C": 3.2, "250 °C": 3.6, "400 °C": 3.7}}, {"over_r²SCAN's_highest_eV": {"r²SCAN": -0.06, "HSE06": 0.07, "DD-PBE0": 0.11, "HISS": 0.31}, "imaginary_wavenumber_cm⁻¹": 135, "zero-point_change_eV": -0.08, "prefactor_THz": {"100 °C": 690.0, "250 °C": 560.0, "400 °C": 510.0}}], "rates": {"100 °C": {"prefactor_THz": 0.54, "log10_of_the_rate_per_second": {"r²SCAN": -15.8, "HSE06": -17.0, "DD-PBE0": -16.9, "HISS": -17.7}, "range_in_decades": 1.9}, "250 °C": {"prefactor_THz": 0.68, "log10_of_the_rate_per_second": {"r²SCAN": -7.8, "HSE06": -8.7, "DD-PBE0": -8.7, "HISS": -8.8}, "range_in_decades": 0.9}, "400 °C": {"prefactor_THz": 0.75, "log10_of_the_rate_per_second": {"r²SCAN": -3.4, "HSE06": -4.1, "DD-PBE0": -4.1, "HISS": -4.1}, "range_in_decades": 0.7}}, "notes": ["Its rates count the other saddles given too, while the barrier and the prefactor beside them are those of r²SCAN's highest alone. A height over it is from single points at both saddles, as the search left them, with spin tested only at a narrow gap."]}], "notes": ["At the start, relaxing in HSE06 led to another structure, with a move of 0.8 Å, so that has no value."]}, {"charge": "0", "start": {"vacant_O_site_in_the_perfect_film": {"its_metals_(and_how_many_O_each_has)": "Ga at 1.79 Å (4 O), Ga at 1.85 Å (5 O), Zn at 1.94 Å (4 O)", "Bader_charge_e": -1.33, "electron's_potential_energy_over_the_mean_at_O_eV": -0.1}, "trapped_electrons": {"of_the_highest_filled_level": "Ga with 3 O has 16% (and gains 0.63 e), Ga with 3 O has 15% (and gains 0.62 e)", "closest_of_those_metals": "Ga–Ga at 2.47 Å, against 3.25 in the perfect film"}}, "search": "12 relaxations at neighbouring places, 17 NEBs and 18 saddles", "ionising": "It can give electrons to the conduction band. In r²SCAN the lowest such way found has its top 0.86 eV over the start. That is only an upper bound, and has no rate, since the band lies well over its true edge at this k-point. That way is lower than any hop that was found at this charge, so in r²SCAN it would probably ionise first.", "hops": [{"hop": "the vacancy moves", "saddles_on_the_way": 3, "at_the_highest": "a rearrangement on the way", "film's_change": {"furthest_move": "O by 2.97 Å", "move_over_0.5_Å": "7 O, 1 In, 3 Zn and 1 Ga", "bonds_broken": "3 In–O, 1 Ga–O and 5 Zn–O", "bonds_made": "2 In–O, 3 Ga–O and 3 Zn–O"}, "saddle": {"its_unstable_mode_moves_most": "Ga", "moving_O's_metals": "Ga at 1.84 Å (3 O), Ga at 1.91 Å (4 O), Zn at 2.17 Å (4 O), In at 2.29 Å (4 O)", "atoms_within_3.5_Å_of_the_moving_O_xyz": "O 0.00 0.00 0.00; Ga 0.14 -1.23 -1.36; Ga 0.02 1.73 -0.80; Zn -2.13 -0.34 0.22; In 0.43 -0.10 2.24; O -1.79 0.21 2.00; O -0.09 2.88 0.59; O -0.12 -2.86 -0.73; O 1.65 1.94 -1.64; O 1.40 -1.31 -2.66; O -1.23 2.24 -2.08; O 3.35 0.14 -0.64; O -3.23 0.67 -0.98", "imaginary_wavenumber_cm⁻¹": 136}, "end": {"trapped_electrons": {"of_the_highest_filled_level": "In with 3 O has 34% (and gains 0.92 e)"}, "metals_about_the_emptied_site": "InGa2"}, "end_over_the_start_eV": {"r²SCAN": 0.41, "HSE06": 0.3, "DD-PBE0": 0.27, "HISS": 0.07, "HSE06, relaxed": 0.31}, "barrier_eV": {"r²SCAN": 1.74, "HSE06": 1.91, "DD-PBE0": 2.03, "HISS": 2.16, "HSE06, relaxed": 1.9}, "barrier's_range_across_methods": {"eV": 0.42, "percent_of_their_mean": 21}, "zero-point_change_eV": 0.05, "rates": {"100 °C": {"prefactor_THz": 6.3, "log10_of_the_rate_per_second": {"DD-PBE0": -14.6}}, "250 °C": {"prefactor_THz": 9.4, "log10_of_the_rate_per_second": {"DD-PBE0": -6.6}}, "400 °C": {"prefactor_THz": 11.0, "log10_of_the_rate_per_second": {"DD-PBE0": -2.1}}}, "notes": ["At the saddle, in r²SCAN, HSE06, HISS and relaxed HSE06, the highest filled level lies over the conduction edge or within 0.3 eV of it, so in a larger cell the band may take its electrons.", "At the saddle, in HISS, two electrons are unpaired, though the structure was found without spin.", "At the saddle, the program warns of gap_may_close in HSE06."]}]}], "note_on_the_runs": "A run of rough relaxations has up to four, with the time of all and the steps of the longest.", "run_times": ["rough r²SCAN relaxations of a search, in our DFT code, 6 runs (161 atoms): 226 to 435 s each on 8 vCPUs (AMD EPYC).", "rough r²SCAN bands, with their saddles and descents, in our DFT code, 34 runs (161 atoms): 122 to 1,529 s each on 8 vCPUs (AMD EPYC).", "r²SCAN saddle search and single point, in our DFT code, 5 runs (161 atoms): 226 to 383 s each on 8 vCPUs (AMD EPYC).", "single points in HSE06, DD-PBE0, HISS, with the search for lower states, in our DFT code, 8 runs (161 atoms): 36 to 187 s each on one H200.", "HSE06 saddle search and single point, in our DFT code, 4 runs (161 atoms): 27 to 31 s each on one H200.", "r²SCAN relaxation and single point, in our DFT code, 4 runs (161 atoms): 194 to 259 s each on 8 vCPUs (AMD EPYC).", "HSE06 relaxation and single point, in our DFT code, 4 runs (161 atoms): 19 to 28 s each on one H200.", "the whole cell's rough r²SCAN force constants, by finite differences, in our DFT code, 6 runs (161 atoms): 156 to 186 s each on one H200.", "single point with r²SCAN, then the RPA, in our DFT code, 3 runs (161 atoms): 82 to 89 s each on one H200.", "the whole cell's rough r²SCAN force constants, by finite differences, in our DFT code, 2 runs (161 atoms): 176 to 192 s each on one H100.", "single points in r²SCAN, HSE06, DD-PBE0, HISS, with the search for lower states, in our DFT code, 3 runs (161 atoms): 42 to 63 s each on one H100."]}